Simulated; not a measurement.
{"series": "Vacancies, alone or with a guest, diffusing along the (0001) twin boundary of TaN (WC type)", "what_changes": "the moving element", "about": "These values are gathered from the members' own records, and the series may have further members that aren't given here. A pair of members is compared in the methods that have both. The methods disagree on it if two put it in opposite orders, each by more than any stated margin, and it's otherwise too close to tell if one is within that margin. Signs are counted likewise. A percentage is null where the mean size is within the margin. Agreement between methods doesn't show that they're right.", "quantities": [{"quantity": "migration barrier in the easiest direction, in eV", "methods_and_checks": ["r²SCAN forms and saddles in the DFT code, from a learned potential's search, with the other methods as single points on those structures, scaled to their own lattices. They're at 0 K, with one defect in a small periodic cell. Each migration barrier counts from the lowest state in its own cell, so a boundary that binds the mover can have a higher one than the crystal and still carry more. A migration barrier leaves out the cost of forming the defect. No antisites were sought. Too few measurements could be compared to pass or fail our migration barriers in conducting compounds. The mean error of r²SCAN was 1.56 eV for 3 loosely measured activation energies of guests in films of TiN (205% of their size, with all of ours too high). Such measurements disagree widely, and a film may have open gaps between its grains."], "members": [{"member": "the N vacancy", "r²SCAN": 4.2, "PBEsol": 4.08, "RPBE": 3.69}, {"member": "O in place of N, with one N vacancy", "r²SCAN": 3.79, "PBEsol": 3.74, "RPBE": 3.33}, {"member": "Al in place of Ta, with one Ta vacancy", "r²SCAN": 3.46, "PBEsol": 3.52, "RPBE": 3.26}, {"member": "Si in place of Ta, with one Ta vacancy", "r²SCAN": 3.8, "PBEsol": 3.7, "RPBE": 3.32}, {"member": "Cu in place of Ta, with one Ta vacancy", "r²SCAN": 3.0, "PBEsol": 3.07, "RPBE": 2.84}, {"member": "the Ta vacancy", "r²SCAN": 3.79, "PBEsol": 3.73, "RPBE": 3.52}], "agreement": {"margin": 0.05, "all methods": {"on_each_member's_sign": {"agree": 6, "disagree": 0}, "on_each_pair's_order": {"agree": 12, "disagree": 0, "too_close_to_tell": 3}}, "PBEsol against r²SCAN": {"on_each_member's_sign": {"agree": 6, "disagree": 0}, "on_each_pair's_order": {"agree": 12, "disagree": 0, "too_close_to_tell": 3}, "mean_difference": -0.0333, "mean_absolute_difference_as_percent_of_the_mean_size": 2.1, "mean_absolute_difference_in_changes_between_members_as_percent_of_their_mean_size": 20.5}, "RPBE against r²SCAN": {"on_each_member's_sign": {"agree": 6, "disagree": 0}, "on_each_pair's_order": {"agree": 12, "disagree": 0, "too_close_to_tell": 3}, "mean_difference": -0.347, "mean_absolute_difference_as_percent_of_the_mean_size": 9.4, "mean_absolute_difference_in_changes_between_members_as_percent_of_their_mean_size": 39.6}}}, {"quantity": "segregation energy of the lowest state, in eV (negative where it's bound)", "methods_and_checks": ["r²SCAN forms and saddles in the DFT code, from a learned potential's search, with the other methods as single points on those structures, scaled to their own lattices. They're at 0 K, with one defect in a small periodic cell. Each migration barrier counts from the lowest state in its own cell, so a boundary that binds the mover can have a higher one than the crystal and still carry more. A migration barrier leaves out the cost of forming the defect. No antisites were sought. Too few measurements could be compared to pass or fail our migration barriers in conducting compounds. The mean error of r²SCAN was 1.56 eV for 3 loosely measured activation energies of guests in films of TiN (205% of their size, with all of ours too high). Such measurements disagree widely, and a film may have open gaps between its grains."], "members": [{"member": "the N vacancy", "r²SCAN": -1.77, "PBEsol": -1.85, "RPBE": -1.76}, {"member": "O in place of N, with one N vacancy", "r²SCAN": -1.77, "PBEsol": -1.88, "RPBE": -1.79}, {"member": "Al in place of Ta, with one Ta vacancy", "note": "For Al in place of Ta, with one Ta vacancy, in the perfect crystal: the final single point at its lowest form is magnetic, which lowers it by 0.06 eV in r²SCAN, and it wasn't relaxed in that state. For Al in place of Ta, with one Ta vacancy, in the perfect crystal: the final single point at its highest point in any direction is magnetic, which lowers it by 0.09 eV in r²SCAN, and it wasn't relaxed in that state.", "r²SCAN": -1.31, "PBEsol": -1.42, "RPBE": -1.33}, {"member": "Si in place of Ta, with one Ta vacancy", "note": "For Si in place of Ta, with one Ta vacancy, in the perfect crystal: the final single point at its highest point in any direction is magnetic, which lowers it by 0.07 eV in r²SCAN, and it wasn't relaxed in that state.", "r²SCAN": -1.0, "PBEsol": -1.1, "RPBE": -1.04}, {"member": "Cu in place of Ta, with one Ta vacancy", "note": "For Cu in place of Ta, with one Ta vacancy, in the perfect crystal: the final single point at its highest point in any direction is magnetic, which lowers it by 0.07 eV in r²SCAN, and it wasn't relaxed in that state.", "r²SCAN": -1.35, "PBEsol": -1.38, "RPBE": -1.35}, {"member": "the Ta vacancy", "r²SCAN": -1.0, "PBEsol": -1.1, "RPBE": -1.05}], "agreement": {"margin": 0.05, "all methods": {"on_each_member's_sign": {"agree": 6, "disagree": 0}, "on_each_pair's_order": {"agree": 12, "disagree": 0, "too_close_to_tell": 3}}, "PBEsol against r²SCAN": {"on_each_member's_sign": {"agree": 6, "disagree": 0}, "on_each_pair's_order": {"agree": 12, "disagree": 0, "too_close_to_tell": 3}, "mean_difference": -0.0883, "mean_absolute_difference_as_percent_of_the_mean_size": 6.5, "mean_absolute_difference_in_changes_between_members_as_percent_of_their_mean_size": 7.9}, "RPBE against r²SCAN": {"on_each_member's_sign": {"agree": 6, "disagree": 0}, "on_each_pair's_order": {"agree": 12, "disagree": 0, "too_close_to_tell": 3}, "mean_difference": -0.02, "mean_absolute_difference_as_percent_of_the_mean_size": 1.7, "mean_absolute_difference_in_changes_between_members_as_percent_of_their_mean_size": 6.8}}}, {"quantity": "migration barrier in the easiest direction less the perfect crystal's, in eV", "methods_and_checks": ["r²SCAN forms and saddles in the DFT code, from a learned potential's search, with the other methods as single points on those structures, scaled to their own lattices. They're at 0 K, with one defect in a small periodic cell. Each migration barrier counts from the lowest state in its own cell, so a boundary that binds the mover can have a higher one than the crystal and still carry more. A migration barrier leaves out the cost of forming the defect. No antisites were sought. Too few measurements could be compared to pass or fail our migration barriers in conducting compounds. The mean error of r²SCAN was 1.56 eV for 3 loosely measured activation energies of guests in films of TiN (205% of their size, with all of ours too high). Such measurements disagree widely, and a film may have open gaps between its grains."], "members": [{"member": "the N vacancy", "r²SCAN": -0.11, "PBEsol": 0.19, "RPBE": -0.08}, {"member": "O in place of N, with one N vacancy", "r²SCAN": -0.28, "PBEsol": 0.08, "RPBE": -0.19}, {"member": "Al in place of Ta, with one Ta vacancy", "note": "For Al in place of Ta, with one Ta vacancy, in the perfect crystal: the final single point at its lowest form is magnetic, which lowers it by 0.06 eV in r²SCAN, and it wasn't relaxed in that state. For Al in place of Ta, with one Ta vacancy, in the perfect crystal: the final single point at its highest point in any direction is magnetic, which lowers it by 0.09 eV in r²SCAN, and it wasn't relaxed in that state.", "r²SCAN": 0.07, "PBEsol": 0.12, "RPBE": 0.09}, {"member": "Si in place of Ta, with one Ta vacancy", "note": "For Si in place of Ta, with one Ta vacancy, in the perfect crystal: the final single point at its highest point in any direction is magnetic, which lowers it by 0.07 eV in r²SCAN, and it wasn't relaxed in that state.", "r²SCAN": 0.02, "PBEsol": 0.06, "RPBE": -0.01}, {"member": "Cu in place of Ta, with one Ta vacancy", "note": "For Cu in place of Ta, with one Ta vacancy, in the perfect crystal: the final single point at its highest point in any direction is magnetic, which lowers it by 0.07 eV in r²SCAN, and it wasn't relaxed in that state.", "r²SCAN": 0.03, "PBEsol": -0.05, "RPBE": -0.05}, {"member": "the Ta vacancy", "r²SCAN": 1.73, "PBEsol": 1.85, "RPBE": 1.81}], "agreement": {"margin": 0.05, "all methods": {"on_each_member's_sign": {"agree": 2, "disagree": 2, "too_close_to_tell": 2}, "on_each_pair's_order": {"agree": 6, "disagree": 4, "too_close_to_tell": 5}}, "PBEsol against r²SCAN": {"on_each_member's_sign": {"agree": 2, "disagree": 2, "too_close_to_tell": 2}, "on_each_pair's_order": {"agree": 6, "disagree": 4, "too_close_to_tell": 5}, "mean_difference": 0.132, "mean_absolute_difference_as_percent_of_the_mean_size": 42.4, "mean_absolute_difference_in_changes_between_members_as_percent_of_their_mean_size": 28.8}, "RPBE against r²SCAN": {"on_each_member's_sign": {"agree": 4, "disagree": 0, "too_close_to_tell": 2}, "on_each_pair's_order": {"agree": 11, "disagree": 0, "too_close_to_tell": 4}, "mean_difference": 0.0183, "mean_absolute_difference_as_percent_of_the_mean_size": 14.7, "mean_absolute_difference_in_changes_between_members_as_percent_of_their_mean_size": 11.2}}}, {"quantity": "activation energy of that mover's dilute flux in the easiest direction less the perfect crystal's, in eV (with the segregation energy counted)", "methods_and_checks": ["r²SCAN forms and saddles in the DFT code, from a learned potential's search, with the other methods as single points on those structures, scaled to their own lattices. They're at 0 K, with one defect in a small periodic cell. Each migration barrier counts from the lowest state in its own cell, so a boundary that binds the mover can have a higher one than the crystal and still carry more. A migration barrier leaves out the cost of forming the defect. No antisites were sought. Too few measurements could be compared to pass or fail our migration barriers in conducting compounds. The mean error of r²SCAN was 1.56 eV for 3 loosely measured activation energies of guests in films of TiN (205% of their size, with all of ours too high). Such measurements disagree widely, and a film may have open gaps between its grains."], "members": [{"member": "the N vacancy", "r²SCAN": -1.88, "PBEsol": -1.66, "RPBE": -1.84}, {"member": "O in place of N, with one N vacancy", "r²SCAN": -2.06, "PBEsol": -1.81, "RPBE": -1.98}, {"member": "Al in place of Ta, with one Ta vacancy", "note": "For Al in place of Ta, with one Ta vacancy, in the perfect crystal: the final single point at its lowest form is magnetic, which lowers it by 0.06 eV in r²SCAN, and it wasn't relaxed in that state. For Al in place of Ta, with one Ta vacancy, in the perfect crystal: the final single point at its highest point in any direction is magnetic, which lowers it by 0.09 eV in r²SCAN, and it wasn't relaxed in that state.", "r²SCAN": -1.25, "PBEsol": -1.3, "RPBE": -1.23}, {"member": "Si in place of Ta, with one Ta vacancy", "note": "For Si in place of Ta, with one Ta vacancy, in the perfect crystal: the final single point at its highest point in any direction is magnetic, which lowers it by 0.07 eV in r²SCAN, and it wasn't relaxed in that state.", "r²SCAN": -0.98, "PBEsol": -1.04, "RPBE": -1.06}, {"member": "Cu in place of Ta, with one Ta vacancy", "note": "For Cu in place of Ta, with one Ta vacancy, in the perfect crystal: the final single point at its highest point in any direction is magnetic, which lowers it by 0.07 eV in r²SCAN, and it wasn't relaxed in that state.", "r²SCAN": -1.33, "PBEsol": -1.42, "RPBE": -1.4}, {"member": "the Ta vacancy", "r²SCAN": 0.73, "PBEsol": 0.75, "RPBE": 0.76}], "agreement": {"margin": 0.05, "all methods": {"on_each_member's_sign": {"agree": 6, "disagree": 0}, "on_each_pair's_order": {"agree": 15, "disagree": 0}}, "PBEsol against r²SCAN": {"on_each_member's_sign": {"agree": 6, "disagree": 0}, "on_each_pair's_order": {"agree": 15, "disagree": 0}, "mean_difference": 0.0483, "mean_absolute_difference_as_percent_of_the_mean_size": 8.4, "mean_absolute_difference_in_changes_between_members_as_percent_of_their_mean_size": 15.6}, "RPBE against r²SCAN": {"on_each_member's_sign": {"agree": 6, "disagree": 0}, "on_each_pair's_order": {"agree": 15, "disagree": 0}, "mean_difference": 0.00333, "mean_absolute_difference_as_percent_of_the_mean_size": 3.9, "mean_absolute_difference_in_changes_between_members_as_percent_of_their_mean_size": 6.8}}}]}